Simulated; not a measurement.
{"formula": "Zr(SeO3)2", "space_group": "P2_1/c", "property": "phonon spectrum", "method": {"name": "harmonic phonons by finite displacements in r²SCAN", "program": "The DFT code for the forces and phonopy 4.13 for the interpolation, with our own scripts for the force constants and sums", "known_error": "In our tests of r²SCAN on insulators without moments, the highest optical frequency at Γ, without any longitudinal shift, was typically 1.3% from the measured one (91 crystals) and the entropy at 298 K 1.2% (62), with nine in ten within about 6 and 4%, but one soft polar mode was 30% too low."}, "notes": ["The force constants are from frozen waves at 8 distinct wavevectors, on a superlattice that is at least 10 Å across.", "The LO–TO splitting is from Born charges and ε∞ found by perturbation theory with r²SCAN.", "The sums over the modes are given whether or not the crystal survives to each temperature, and leave out anharmonicity and thermal expansion.", "An instability between the calculated wavevectors could be missed, as could a weak one to a uniform strain.", "The Debye temperature is that of a Debye spectrum with the same mean frequency, and can lie far from the usual one, which rests on the sound waves.", "Wavevectors q are in the reciprocal axes of the conventional cell.", "The remaining notes are on the crystal's structure and ground state.", "The gap in r²SCAN is typically 20 to 30% too narrow, by our tests."], "caution": "Some of these results are doubtful; see the notes after them.", "structure": {"cell": {"a": 5.002, "b": 8.705, "c": 7.029, "beta": 110.5}, "sites": [["Zr", "2a", 0, 0, 0], ["Se", "4e", 0.349, 0.1318, 0.662], ["O", "4e", 0.108, 0.0411, 0.7421], ["O", "4e", 0.2375, 0.1832, 0.156], ["O", "4e", 0.3604, 0.641, 0.6215]], "relaxed_in": "r²SCAN", "starting_structure": "a guess, made by putting other elements into another crystal's structure, and relaxing or resizing it with learned potentials"}, "values": {"has_imaginary_modes": false, "highest_frequency_cm-1": 930, "optical_frequencies_at_gamma_cm-1": [28, 52, 52, 79, 80, 93, 102, 106, 133, 135, 148, 154, 159, 159, 184, 186, 204, 213, 237, 253, 268, 271, 278, 288, 315, 315, 317, 341, 349, 352, 374, 377, 384, 388, 389, 461, 482, 483, 492, 668, 680, 696, 708, 713, 713, 719, 870, 874, 892, 914, 929], "frequencies_at_zone_boundary_cm-1": {"q = (0, 1/2, 0)": [21, 21, 49, 49, 65, 65, 77, 77, 102, 102, 118, 118, 144, 144, 153, 153, 173, 173, 194, 194, 215, 215, 270, 270, 277, 277, 310, 310, 330, 330, 345, 345, 363, 363, 379, 379, 397, 397, 473, 473, 491, 491, 689, 689, 711, 711, 713, 713, 854, 854, 901, 901, 923, 923], "q = (1/2, 0, 0)": [38, 47, 56, 62, 72, 88, 89, 90, 96, 102, 122, 131, 135, 136, 139, 162, 168, 185, 192, 196, 217, 220, 256, 257, 270, 296, 304, 306, 310, 323, 352, 361, 361, 370, 377, 377, 378, 383, 474, 478, 485, 496, 672, 689, 692, 707, 715, 717, 851, 865, 883, 895, 914, 926], "q = (1/2, 1/2, 0)": [40, 40, 58, 58, 75, 75, 92, 92, 111, 111, 133, 133, 137, 137, 159, 159, 172, 172, 190, 190, 210, 210, 255, 255, 269, 269, 301, 301, 326, 326, 362, 362, 371, 371, 377, 377, 383, 383, 479, 479, 489, 489, 683, 683, 696, 696, 715, 715, 859, 859, 879, 879, 926, 926], "q = (0, 1/2, 1/2)": [40, 40, 49, 49, 57, 57, 80, 80, 94, 94, 132, 132, 136, 136, 158, 158, 174, 174, 183, 183, 229, 229, 256, 256, 266, 266, 306, 306, 329, 329, 357, 357, 362, 362, 388, 388, 390, 390, 473, 473, 492, 492, 676, 676, 708, 708, 708, 708, 828, 828, 898, 898, 927, 927], "q = (0, 0, 1/2)": [42, 42, 50, 50, 63, 63, 87, 87, 113, 113, 128, 128, 135, 135, 147, 147, 169, 169, 184, 184, 218, 218, 259, 259, 271, 271, 311, 311, 334, 334, 353, 353, 376, 376, 385, 385, 393, 393, 474, 474, 492, 492, 684, 684, 707, 707, 708, 708, 819, 819, 894, 894, 928, 928], "q = (1/2, 0, 1/2)": [49, 49, 57, 57, 72, 72, 91, 91, 129, 129, 135, 135, 139, 139, 149, 149, 175, 175, 194, 194, 203, 203, 252, 252, 270, 270, 300, 300, 337, 337, 362, 362, 372, 372, 378, 378, 387, 387, 476, 476, 486, 486, 683, 683, 701, 701, 717, 717, 850, 850, 887, 887, 923, 923], "q = (1/2, 1/2, 1/2)": [50, 50, 58, 58, 69, 69, 79, 79, 120, 120, 134, 134, 139, 139, 147, 147, 180, 180, 194, 194, 210, 210, 249, 249, 285, 285, 292, 292, 331, 331, 352, 352, 375, 375, 379, 379, 388, 388, 480, 480, 485, 485, 679, 679, 704, 704, 717, 717, 856, 856, 877, 877, 928, 928]}, "dispersion_cm-1": {"(ζ, 0, 0)": {"ζ = 0": [0, 0, 0, 28, 52, 52, 80, 80, 93, 102, 106, 133, 136, 148, 158, 159, 159, 186, 199, 204, 213, 240, 253, 271, 278, 288, 299, 315, 317, 336, 349, 352, 365, 374, 377, 388, 389, 394, 461, 482, 489, 492, 668, 696, 708, 710, 713, 719, 858, 870, 892, 894, 915, 929], "ζ = 1/4*": [37, 46, 54, 63, 67, 78, 87, 88, 100, 111, 121, 127, 136, 141, 145, 151, 169, 180, 196, 196, 208, 216, 247, 268, 278, 297, 305, 313, 315, 323, 349, 356, 363, 373, 380, 381, 386, 387, 470, 481, 483, 495, 671, 701, 702, 708, 709, 713, 854, 863, 889, 896, 915, 927], "ζ = 1/2": [38, 47, 56, 62, 72, 88, 89, 90, 96, 102, 122, 131, 135, 136, 139, 162, 168, 185, 192, 196, 217, 220, 256, 257, 270, 296, 304, 306, 310, 323, 352, 361, 361, 370, 377, 377, 378, 383, 474, 478, 485, 496, 672, 689, 692, 707, 715, 717, 851, 865, 883, 895, 914, 926]}, "(0, ζ, 0)": {"ζ = 0": [0, 0, 0, 32, 52, 52, 79, 84, 93, 102, 108, 133, 135, 148, 154, 159, 160, 184, 186, 211, 217, 237, 253, 268, 278, 288, 296, 315, 315, 341, 348, 349, 353, 374, 384, 386, 388, 389, 461, 483, 491, 492, 680, 693, 708, 713, 713, 719, 843, 874, 892, 904, 915, 929], "ζ = 1/4*": [12, 28, 37, 38, 58, 59, 71, 85, 89, 109, 111, 129, 136, 147, 155, 158, 163, 183, 185, 206, 214, 225, 263, 270, 278, 279, 306, 310, 322, 340, 342, 348, 356, 371, 379, 382, 394, 394, 465, 480, 491, 492, 683, 693, 709, 712, 713, 716, 846, 866, 896, 903, 917, 928], "ζ = 1/2": [21, 21, 49, 49, 65, 65, 77, 77, 102, 102, 118, 118, 144, 144, 153, 153, 173, 173, 194, 194, 215, 215, 270, 270, 277, 277, 310, 310, 330, 330, 345, 345, 363, 363, 379, 379, 397, 397, 473, 473, 491, 491, 689, 689, 711, 711, 713, 713, 854, 854, 901, 901, 923, 923]}, "(0, 0, ζ)": {"ζ = 0": [0, 0, 0, 28, 52, 52, 80, 89, 93, 102, 106, 133, 140, 148, 155, 159, 159, 184, 186, 204, 213, 237, 253, 270, 271, 278, 288, 315, 317, 338, 349, 352, 374, 377, 384, 388, 389, 403, 461, 482, 492, 498, 668, 696, 703, 708, 713, 719, 784, 870, 892, 900, 915, 929], "ζ = 1/4*": [23, 36, 37, 41, 59, 60, 81, 82, 104, 107, 113, 131, 138, 144, 149, 161, 163, 171, 184, 201, 209, 229, 254, 266, 273, 275, 299, 308, 331, 336, 351, 354, 371, 378, 383, 388, 392, 398, 465, 480, 492, 496, 673, 697, 699, 707, 711, 715, 794, 851, 892, 897, 921, 930], "ζ = 1/2": [42, 42, 50, 50, 63, 63, 87, 87, 113, 113, 128, 128, 135, 135, 147, 147, 169, 169, 184, 184, 218, 218, 259, 259, 271, 271, 311, 311, 334, 334, 353, 353, 376, 376, 385, 385, 393, 393, 474, 474, 492, 492, 684, 684, 707, 707, 708, 708, 819, 819, 894, 894, 928, 928]}}, "density_of_states": {"bin_width_cm-1": 50, "percent_of_modes": [4, 11, 12, 10, 5, 8, 7, 14, 0, 7, 0, 0, 0, 4, 7, 0, 2, 5, 4]}, "mean_frequency_cm-1": 361, "mean_frequency_by_element_cm-1": {"Zr": 219, "Se": 258, "O": 419}, "debye_temperature_of_the_mean_frequency_K": 692, "widest_gap_cm-1": 149, "branch_groups": [{"branches": 38, "range_cm-1": [0, 404], "kinetic_energy_percent": {"O": 59, "Se": 25, "Zr": 15}}, {"branches": 4, "range_cm-1": [461, 519], "kinetic_energy_percent": {"O": 74, "Se": 21}}, {"branches": 6, "range_cm-1": [668, 719], "kinetic_energy_percent": {"O": 83, "Se": 16}}, {"branches": 6, "range_cm-1": [772, 930], "kinetic_energy_percent": {"O": 91}}], "zero_point_energy_meV_per_atom": 67.1, "vibrational_free_energy_meV_per_atom": {"50 K": 67, "100 K": 64, "200 K": 51, "298 K": 31, "600 K": -66, "1000 K": -250}, "vibrational_entropy_J_per_K_mol_atoms": {"50 K": 2.9, "100 K": 7.6, "200 K": 16.2, "298 K": 23.1, "600 K": 37.9, "1000 K": 49.9}, "isochoric_heat_capacity_J_per_K_mol_atoms": {"50 K": 4.6, "100 K": 9.3, "200 K": 15.5, "298 K": 18.9, "600 K": 22.9, "1000 K": 24.1}, "isochoric_specific_heat_at_298_K_J_per_g_K": 0.492, "mean_on_site_force_constant_N_per_m": {"Zr": 346, "Se": 557, "O": 235}, "rms_displacement_along_one_axis_at_298_K_Å": null, "rms_displacement_along_one_axis_at_0_K_Å": null, "rms_displacement_by_axis_at_298_K_Å": null}, "ground_state": {"method": "r²SCAN", "program": "dft", "energy_above_hull_meV_per_atom": 0, "magnetic_order": "none"}, "notes_on_the_results": {"notes": ["No mode is imaginary at the wavevectors that were calculated. Between them the interpolation dips to 25i cm⁻¹ in a few modes, which is probably its own error. Calculated directly at q = (1/6, 0, −1/3), where it gave 25i, the lowest mode is 31 cm⁻¹.", "The optical frequencies at Γ are without the shift of the longitudinal modes, which takes none above the highest.", "The zone's boundary is listed only where a wave doubles the cell. The softest mode there has 38% of its kinetic energy on O, 34% on Se and 27% on Zr. O moves furthest.", "The displacements are unsettled and may be far off, and the sums at 50 to 200 K are less sure than the rest, since they rest on the longest waves, which the interpolation makes too soft.", "The dispersion's lines are in the reciprocal axes of the conventional cell, and run from Γ up to the wave that doubles the primitive cell. A point with * is interpolated, which is least sure for the lowest branches, and can make a real mode imaginary. At ζ = 0 the longitudinal modes have their shift for that direction. Here the interpolation may well make the lowest modes too soft."]}, "run_times": {"this_property": ["r²SCAN single point, 32 runs (18 atoms): from 18 s (48 k-points) to 33 s (54 k-points) on 4 vCPUs (AMD EPYC), summing to 13 min.", "r²SCAN single point, 115 runs: from 13 s (36 atoms, 24 k-points) to 68 s (108 atoms, 9 k-points) on 16 vCPUs (AMD EPYC), summing to 40 min.", "r²SCAN DFPT permittivity and Born charges with their ground state (18 atoms, 40 k-points, further k-points of its own for the field's response): 14 s on 16 vCPUs (AMD EPYC).", "phonopy, phonon spectrum and thermal properties from given force constants (18 atoms): 5 s on 4 vCPUs (AMD EPYC).", "phonopy, phonon density of states from given force constants (18 atoms): 3 s on 4 vCPUs (AMD EPYC).", "phonopy, phonon dispersion from given force constants (18 atoms): 2 s on 4 vCPUs (AMD EPYC).", "Together these used 12 vCPU-hours."]}}